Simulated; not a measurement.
{"series": "Reactions of MoCp(CO)2(NO) in the gas: exchange at Mo–Cp", "what_changes": "the other molecule", "about": "These values are gathered from the members' own records, and the series may have further members that aren't given here. A pair of members is compared in the methods that have both. The methods disagree on it if two put it in opposite orders, each by more than any stated margin, and it's otherwise too close to tell if one is within that margin. Signs are counted likewise. A percentage is null where the mean size is within the margin. Agreement between methods doesn't show that they're right.", "quantities": [{"quantity": "the reaction's enthalpy at 298 K, in kJ/mol", "methods_and_checks": ["Single points in def2-TZVPD in PySCF, on ωB97X-D3(BJ) structures (or in a few cases ωB97X-V's) that the learned potential OrbMol-v2 proposed, with harmonic thermal terms. Each is one reaction of free molecules in the gas, which was listed by rule, and the pair may react faster in another way. Against measurements on small molecules, ωB97M-V missed three of our five marks. Its reaction enthalpies are off by 7 kJ/mol on average (8%) in 27 cases with no transition metal, which passed, and by 20 (24%) in 14 with one, which missed. Its 16 rates of abstraction are off threefold on average, which passed. Its 12 other rates are off twentyfold, and their changes between like cases by 106%, which missed. The worst are its only two of transition metals: Ti(NMe2)4 with NH3 is ten million times too slow, for no known reason, and Fe(CO)4 with H2, which changes spin, 20,000 times too fast. Its 20 activation energies are off by 7 kJ/mol (42%), which missed. In that order CCSD(T), which lacks that Ti case, is off by 6%, 16%, elevenfold, eightfold and 21%. Four more cases have no calculated rate. Nearly all the rates are of silanes and germanes, and none is of Mo, W, Ru, Rh or Ir, nor of an exchange between centres, a silylation, an addition to an oxo or a transfer of O."], "members": [{"member": "MoCp(CO)2(NO) + Al(CH3)3 → Mo(CH3)(CO)2(NO) + Al(CH3)2Cp (Cp is cyclopentadienyl, C5H5)", "note": "Its own record has doubts.", "ωB97M-V": 235.9, "PW6B95-D3(BJ)": 224.7, "PBE0-D3(BJ)": 223.7, "r²SCAN-D4": 217.3}, {"member": "MoCp(CO)2(NO) + AlCl3 → MoCl(CO)2(NO) + AlCpCl2 (Cp is cyclopentadienyl, C5H5)", "ωB97M-V": 155.3, "PW6B95-D3(BJ)": 143.5, "PBE0-D3(BJ)": 142.7, "r²SCAN-D4": 141.3}, {"member": "MoCp(CO)2(NO) + AlH3 → MoH(CO)2(NO) + AlH2Cp (Cp is cyclopentadienyl, C5H5)", "note": "Its own record has doubts.", "ωB97M-V": 225.3, "PW6B95-D3(BJ)": 221.4, "PBE0-D3(BJ)": 221.1, "r²SCAN-D4": 219.5}, {"member": "MoCp(CO)2(NO) + CH3OH → Mo(CH3O)(CO)2(NO) + CpH (Cp is cyclopentadienyl, C5H5)", "ωB97M-V": 143.3, "PW6B95-D3(BJ)": 139.4, "PBE0-D3(BJ)": 136.1, "r²SCAN-D4": 120.5}, {"member": "MoCp(CO)2(NO) + HCOOH → Mo(HCOO)(CO)2(NO) + CpH (Cp is cyclopentadienyl, C5H5)", "ωB97M-V": 95.0, "PW6B95-D3(BJ)": 97.7, "PBE0-D3(BJ)": 97.8, "r²SCAN-D4": 84.9}, {"member": "MoCp(CO)2(NO) + HCl → MoCl(CO)2(NO) + CpH (Cp is cyclopentadienyl, C5H5)", "ωB97M-V": 104.3, "PW6B95-D3(BJ)": 102.8, "PBE0-D3(BJ)": 97.9, "r²SCAN-D4": 90.2}, {"member": "MoCp(CO)2(NO) + HI → MoI(CO)2(NO) + CpH (Cp is cyclopentadienyl, C5H5)", "ωB97M-V": 99.4, "PW6B95-D3(BJ)": 94.6, "PBE0-D3(BJ)": 88.9, "r²SCAN-D4": 85.9}, {"member": "MoCp(CO)2(NO) + N2H4 → Mo(NH2NH)(CO)2(NO) + CpH (Cp is cyclopentadienyl, C5H5)", "ωB97M-V": 136.2, "PW6B95-D3(BJ)": 134.1, "PBE0-D3(BJ)": 129.7, "r²SCAN-D4": 118.2}, {"member": "MoCp(CO)2(NO) + SiH4 → Mo(SiH3)(CO)2(NO) + CpH (Cp is cyclopentadienyl, C5H5)", "note": "Its own record has doubts.", "ωB97M-V": 270.2, "PW6B95-D3(BJ)": 265.4, "PBE0-D3(BJ)": 257.1, "r²SCAN-D4": 261.8}], "agreement": {"margin": 4.0, "all methods": {"on_each_member's_sign": {"agree": 9, "disagree": 0}, "on_each_pair's_order": {"agree": 32, "disagree": 1, "too_close_to_tell": 3}}, "PW6B95-D3(BJ) against ωB97M-V": {"on_each_member's_sign": {"agree": 9, "disagree": 0}, "on_each_pair's_order": {"agree": 34, "disagree": 0, "too_close_to_tell": 2}, "mean_difference": -4.59, "mean_absolute_difference_as_percent_of_the_mean_size": 3.2, "mean_absolute_difference_in_changes_between_members_as_percent_of_their_mean_size": 6.8}, "PBE0-D3(BJ) against ωB97M-V": {"on_each_member's_sign": {"agree": 9, "disagree": 0}, "on_each_pair's_order": {"agree": 33, "disagree": 1, "too_close_to_tell": 2}, "mean_difference": -7.77, "mean_absolute_difference_as_percent_of_the_mean_size": 5.2, "mean_absolute_difference_in_changes_between_members_as_percent_of_their_mean_size": 7.6}, "r²SCAN-D4 against ωB97M-V": {"on_each_member's_sign": {"agree": 9, "disagree": 0}, "on_each_pair's_order": {"agree": 33, "disagree": 0, "too_close_to_tell": 3}, "mean_difference": -13.9, "mean_absolute_difference_as_percent_of_the_mean_size": 8.6, "mean_absolute_difference_in_changes_between_members_as_percent_of_their_mean_size": 8.4}}}, {"quantity": "the enthalpy of the fastest path's highest saddle over the free reactants at 298 K, in kJ/mol", "methods_and_checks": ["Single points in def2-TZVPD in PySCF, on ωB97X-D3(BJ) structures (or in a few cases ωB97X-V's) that the learned potential OrbMol-v2 proposed, with harmonic thermal terms. Each is one reaction of free molecules in the gas, which was listed by rule, and the pair may react faster in another way. Against measurements on small molecules, ωB97M-V missed three of our five marks. Its reaction enthalpies are off by 7 kJ/mol on average (8%) in 27 cases with no transition metal, which passed, and by 20 (24%) in 14 with one, which missed. Its 16 rates of abstraction are off threefold on average, which passed. Its 12 other rates are off twentyfold, and their changes between like cases by 106%, which missed. The worst are its only two of transition metals: Ti(NMe2)4 with NH3 is ten million times too slow, for no known reason, and Fe(CO)4 with H2, which changes spin, 20,000 times too fast. Its 20 activation energies are off by 7 kJ/mol (42%), which missed. In that order CCSD(T), which lacks that Ti case, is off by 6%, 16%, elevenfold, eightfold and 21%. Four more cases have no calculated rate. Nearly all the rates are of silanes and germanes, and none is of Mo, W, Ru, Rh or Ir, nor of an exchange between centres, a silylation, an addition to an oxo or a transfer of O."], "members": [{"member": "MoCp(CO)2(NO) + AlCl3 → MoCl(CO)2(NO) + AlCpCl2 (Cp is cyclopentadienyl, C5H5)", "ωB97M-V": 23.3, "PW6B95-D3(BJ)": 22.8, "PBE0-D3(BJ)": 23.7, "r²SCAN-D4": 26.3}, {"member": "MoCp(CO)2(NO) + AlH3 → MoH(CO)2(NO) + AlH2Cp (Cp is cyclopentadienyl, C5H5)", "note": "Its own record has doubts.", "ωB97M-V": 30.0, "PW6B95-D3(BJ)": 21.4, "PBE0-D3(BJ)": 21.7, "r²SCAN-D4": 21.0}, {"member": "MoCp(CO)2(NO) + CH3OH → Mo(CH3O)(CO)2(NO) + CpH (Cp is cyclopentadienyl, C5H5)", "ωB97M-V": 133.3, "PW6B95-D3(BJ)": 131.6, "PBE0-D3(BJ)": 114.4, "r²SCAN-D4": 99.6}, {"member": "MoCp(CO)2(NO) + HCOOH → Mo(HCOO)(CO)2(NO) + CpH (Cp is cyclopentadienyl, C5H5)", "ωB97M-V": 131.4, "PW6B95-D3(BJ)": 128.4, "PBE0-D3(BJ)": 116.4, "r²SCAN-D4": 101.6}, {"member": "MoCp(CO)2(NO) + HCl → MoCl(CO)2(NO) + CpH (Cp is cyclopentadienyl, C5H5)", "ωB97M-V": 112.4, "PW6B95-D3(BJ)": 105.3, "PBE0-D3(BJ)": 97.9, "r²SCAN-D4": 87.7}, {"member": "MoCp(CO)2(NO) + HI → MoI(CO)2(NO) + CpH (Cp is cyclopentadienyl, C5H5)", "ωB97M-V": 100.0, "PW6B95-D3(BJ)": 88.4, "PBE0-D3(BJ)": 79.1, "r²SCAN-D4": 74.0}, {"member": "MoCp(CO)2(NO) + N2H4 → Mo(NH2NH)(CO)2(NO) + CpH (Cp is cyclopentadienyl, C5H5)", "ωB97M-V": 123.2, "PW6B95-D3(BJ)": 117.2, "PBE0-D3(BJ)": 99.9, "r²SCAN-D4": 85.7}, {"member": "MoCp(CO)2(NO) + SiH4 → Mo(SiH3)(CO)2(NO) + CpH (Cp is cyclopentadienyl, C5H5)", "note": "Its own record has doubts.", "ωB97M-V": 229.7, "PW6B95-D3(BJ)": 226.5, "PBE0-D3(BJ)": 217.4, "r²SCAN-D4": 221.1}], "agreement": {"margin": 4.0, "all methods": {"on_each_member's_sign": {"agree": 8, "disagree": 0}, "on_each_pair's_order": {"agree": 25, "disagree": 1, "too_close_to_tell": 2}}, "PW6B95-D3(BJ) against ωB97M-V": {"on_each_member's_sign": {"agree": 8, "disagree": 0}, "on_each_pair's_order": {"agree": 26, "disagree": 0, "too_close_to_tell": 2}, "mean_difference": -5.21, "mean_absolute_difference_as_percent_of_the_mean_size": 4.7, "mean_absolute_difference_in_changes_between_members_as_percent_of_their_mean_size": 6.2}, "PBE0-D3(BJ) against ωB97M-V": {"on_each_member's_sign": {"agree": 8, "disagree": 0}, "on_each_pair's_order": {"agree": 25, "disagree": 0, "too_close_to_tell": 3}, "mean_difference": -14.1, "mean_absolute_difference_as_percent_of_the_mean_size": 12.9, "mean_absolute_difference_in_changes_between_members_as_percent_of_their_mean_size": 12.1}, "r²SCAN-D4 against ωB97M-V": {"on_each_member's_sign": {"agree": 8, "disagree": 0}, "on_each_pair's_order": {"agree": 25, "disagree": 1, "too_close_to_tell": 2}, "mean_difference": -20.8, "mean_absolute_difference_as_percent_of_the_mean_size": 19.5, "mean_absolute_difference_in_changes_between_members_as_percent_of_their_mean_size": 22.9}}}]}